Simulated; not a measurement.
{"reaction": "Hf(CH3)2Cp2 + cyclo[OSiH2OSiH2OSiH2] → Hf(OSiH2OSiH2OSiH2(cyclo[CHCHCHCHCH]))(CH3)2Cp", "site": "cyclo[OSiH2OSiH2OSiH2] stands for a siloxane ring of three Si. The surface is silica.", "what": "Exchange, which opens the ring. It breaks Hf–C and Si–O, and makes Hf–O and Si–C.", "abbreviations": {"Cp": "cyclopentadienyl, C5H5"}, "about": "In area-selective deposition, unwanted growth often starts at a few sites or flaws of the surface that should stay bare. This is one first reaction at such a site, of a precursor, a fragment of one, an inhibitor, a co-reactant or a by-product. The second reactant is a small molecule that stands for one site of a surface, and its other groups only cap the bonds that would go on into the solid. It's free in the gas, so it lacks the solid's stiffness, crowding and neighbouring sites, and a cap that bends round and binds can set a value or a trend. Each molecule is taken as a monomer, though some dimerise, as many of Al's do. The entropies and rates are those of two free molecules, so they don't give a chance of sticking to a surface. The reaction was listed by rule, so the same pair may react faster in another way, and its molecules may never have been made. A complex may be held by a cap, and needn't be the lowest. Formulas show which atoms were joined at the start, and no multiple bonds.", "method": {"program": "PySCF 2.15.1, in Gaussian basis sets with density fitting. Elements beyond Kr have scalar-relativistic core potentials, and lighter ones no relativity.", "search": "The learned potential OrbMol-v2 searched each molecule's shapes, conformers and spins. It sought the path from random guesses with the bonds half made, and by drawing the free molecules together, and followed each saddle down on both sides. Isomers of one complex are taken to interconvert freely.", "structures": "The lowest few forms of each molecule and the lowest path's saddles were relaxed in ωB97X-D3(BJ), in def2-TZVP with def2-SVP on C and H. So were that path's intermediates, and the reactants' complex and the deepest one where the potential binds them by over 34 kJ/mol, in one whole spin. That functional also gave the harmonic vibrations (by finite differences), the dipoles, the Mayer bond orders and the Hirshfeld charges, whose free atoms are spherical, spin-restricted Hartree–Fock ones.", "energies": "Single points on those structures in def2-TZVPD, with no counterpoise correction. ωB97M-V is the main method, and each molecule has the spin that is lowest in it. Open shells are unrestricted, and so is a singlet saddle, pair's complex or molecule with a partly filled d shell, where ωB97X-D3(BJ) finds that lower. Those states were tested for stability only in that functional, from which the others start. The d⁰ molecules of Cr, Ru and Os were tested too, unless a doubt says otherwise, but are taken as open shells only where all four functionals prefer that by 8 kJ/mol or more, since exact exchange favours it. Other singlet molecules are restricted and untested. r²SCAN has no exact exchange, and usually puts barriers too low. Spin–orbit coupling is left out, but for the levels of free O, OH and halogen atoms, which are from separate first-order PBE0 runs in our DFT code.", "thermal_terms": "Ideal gases at 1 bar, of rigid rotors with unscaled harmonic vibrations, each in one conformer. The entropy of modes under about 100 cm⁻¹ is damped by Grimme's formula. All the methods share these terms.", "rates": "Transition-state theory from the free reactants over each saddle, with Eckart's tunnelling. That is in series with their meeting, as hard spheres 5 Å across, and with the products' parting, by detailed balance with such a meeting (or for a single product, with its falling apart at kT/h). They're forward rates, in the limit of high pressure, with any complex in a steady state. An error of 10 kJ/mol changes one eightfold at 300 °C. The shared entropies' error can be tenfold too, and isn't in the spread."}, "known_errors": ["Against measurements on small molecules, ωB97M-V missed three of our five marks. Its reaction enthalpies are off by 7 kJ/mol on average (8%) in 27 cases with no transition metal, which passed, and by 20 (24%) in 14 with one, which missed. Its 16 rates of abstraction are off threefold on average, which passed. Its 12 other rates are off twentyfold, and their changes between like cases by 106%, which missed. The worst are its only two of transition metals: Ti(NMe2)4 with NH3 is ten million times too slow, for no known reason, and Fe(CO)4 with H2, which changes spin, 20,000 times too fast. Its 20 activation energies are off by 7 kJ/mol (42%), which missed. In that order CCSD(T), which lacks that Ti case, is off by 6%, 16%, elevenfold, eightfold and 21%. Four more cases have no calculated rate. Nearly all the rates are of silanes and germanes, and none is of Mo, W, Ru, Rh or Ir, nor of an exchange between centres, a silylation, an addition to an oxo or a transfer of O.", "In 47 random cases with a rate, most of them small, a separate search from other random starts gave one over ten times higher in 1 (2%), by 300,000 times, and over ten times lower in 2.", "DFT refines only the potential's lowest saddle for a stage, unless that fails. ", "No site's model was checked against a measurement on a surface. So a small difference between two sites may be chance."], "molecules": {"Hf(CH3)2Cp2": {"spin": "singlet", "reacting_bonds": ["Hf–C 2.50 Å, order 0.35; summed over that group's 5 donor atoms, 1.67"], "charges_e": ["Hf +0.53"], "dipole_D": 1.9, "symmetry_number": 2}, "cyclo[OSiH2OSiH2OSiH2]": {"spin": "singlet", "reacting_bonds": ["Si–O 1.64 Å, order 1.11"], "charges_e": ["Si +0.51"], "dipole_D": 0.0, "symmetry_number": 6}, "Hf(OSiH2OSiH2OSiH2(cyclo[CHCHCHCHCH]))(CH3)2Cp": {"spin": "singlet", "reacting_bonds": ["Hf–O 1.96 Å, order 0.91", "Si–C 1.89 Å, order 0.91"], "charges_e": ["Hf +0.68", "Si +0.42"], "dipole_D": 1.69, "symmetry_number": 1}}, "the_parted_bond_in_the_product": "Hf–C 3.93 Å, order 0.02", "reaction_enthalpy_at_298_K_kJ_mol": {"ωB97M-V": 48.2, "PW6B95-D3(BJ)": 56.2, "PBE0-D3(BJ)": 38.5, "r²SCAN-D4": 39.6, "range": "17.7 kJ/mol, 39% of their mean size", "signs": "agree"}, "of_which_zero_point_kJ_mol": -6.9, "reaction_entropy_at_298_K_J_mol_K": -125.8, "ωB97M-V_reaction_free_energy_at_1_bar_kJ_mol": {"100 °C": 97.0, "200 °C": 112.0, "300 °C": 127.0, "400 °C": 142.2}, "paths": [{"whole_spin": "singlet", "tries": 208, "path": "The lowest found. A lower one may exist.", "stages": [{"saddle_between": "the reactants' complex and the product, by descents on the potential, whose saddle is like this one", "imaginary_mode_cm-1": "124i", "enthalpy_over_the_free_reactants_at_298_K_kJ_mol": {"ωB97M-V": 158.6, "PW6B95-D3(BJ)": 145.4, "PBE0-D3(BJ)": 148.5, "r²SCAN-D4": 150.4, "range": "13.2 kJ/mol, 9% of their mean size", "signs": "agree"}, "of_which_zero_point_kJ_mol": 3.7, "entropy_at_298_K_J_mol_K": -198.9, "parting": ["Hf–C 2.57 Å, order 0.41; summed over that group's 5 donor atoms, 0.70", "Si–O 1.73 Å, order 0.82"], "forming": ["Hf–O 2.26 Å, order 0.28", "Si–C 2.51 Å, order 0.27"], "other_bonds_between_the_two": ["Hf–Si 2.98 Å, order 0.19", "Hf–H 2.26 Å, order 0.17", "C–Si 2.50 Å, order 0.31"], "charge_on_the_first_reactants_atoms_e": 0.02, "structure_Å": "Hf 0.00 0.00 0.00; C -1.45 -1.27 1.19; H -1.90 -0.69 2.02; H -0.99 -2.16 1.65; H -2.29 -1.62 0.57; C -1.64 1.36 -0.68; H -1.29 2.32 -1.08; H -2.24 0.87 -1.47; H -2.32 1.58 0.16; C 0.66 -0.74 -3.93; H 0.18 -1.17 -4.81; C 1.73 -1.32 -3.21; H 2.31 -2.18 -3.52; C 2.05 -0.45 -2.11; H 2.95 -0.52 -1.50; C 1.16 0.67 -2.19; H 1.28 1.62 -1.68; C 0.30 0.47 -3.31; H -0.50 1.14 -3.61; C 1.91 0.18 1.63; H 2.62 -0.64 1.70; C 2.03 1.30 0.76; H 2.84 1.48 0.05; C 0.91 2.14 0.98; H 0.70 3.08 0.46; C 0.11 1.55 1.98; H -0.84 1.94 2.36; C 0.73 0.34 2.38; H 0.35 -0.36 3.13; O 0.36 -4.04 -0.97; Si 1.04 -2.55 -1.14; H 2.41 -3.03 -1.45; H 1.25 -1.87 0.19; O -0.43 -1.69 -1.44; Si -1.83 -2.26 -2.12; H -1.59 -2.57 -3.54; H -2.88 -1.24 -1.95; O -2.23 -3.64 -1.33; Si -1.13 -4.65 -0.65; H -1.24 -5.99 -1.27; H -1.36 -4.73 0.81"}]}], "rates": {"°C": [100, 200, 300, 400], "log10_rate_constant_cm3_per_molecule_and_s": {"ωB97M-V": [-39.0, -34.1, -30.9, -28.6], "PW6B95-D3(BJ)": [-37.2, -32.6, -29.7, -27.5], "PBE0-D3(BJ)": [-37.6, -33.0, -29.9, -27.8], "r²SCAN-D4": [-37.9, -33.2, -30.1, -27.9], "range": [1.8, 1.5, 1.2, 1.1]}, "ωB97M-V_log10_chance_per_collision": [-29.3, -24.5, -21.3, -19.0], "ωB97M-V_limited_at_300_°C_by": "a saddle", "ωB97M-V_tunnelling_factor_at_the_highest_saddle": [1.0, 1.0, 1.0, 1.0]}, "doubts": ["Some of these results are doubtful; see the notes after them."], "notes_on_the_results": {"doubts": ["The highest saddle is also held by another of the model's groups (Hf–H 2.26 Å, order 0.17). Unless that is a neighbouring group of the site itself, a surface may not offer it, so the saddle may lie too low."]}, "run_times": ["search over shapes, conformers and spins, with the learned potential OrbMol-v2, 2 runs (29 to 41 atoms): 193 to 486 s each on 16 vCPUs (AMD EPYC).", "ωB97X-D3(BJ) relaxations and vibrations, and single points in four functionals, in PySCF, 2 runs (12 to 29 atoms): 376 to 4,411 s each on 8 vCPUs (AMD EPYC).", "search over shapes, conformers and spins, with the learned potential OrbMol-v2 (12 atoms): 23 s on 4 vCPUs (Intel Xeon).", "ωB97X-D3(BJ) relaxations and vibrations, and single points in four functionals, in PySCF (41 atoms): 12,835 s on 32 vCPUs (Intel Xeon).", "search for a reaction's path, with the learned potential OrbMol-v2, 2 runs (41 atoms): 2,579 to 6,844 s each on 16 vCPUs (AMD EPYC, Intel Xeon).", "ωB97X-D3(BJ) saddle search and vibrations, and single points in four functionals, in PySCF (41 atoms): 8,756 s on 32 vCPUs (Intel Xeon)."]}